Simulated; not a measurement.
{"formula": "La2MgTe4", "space_group": "I-42d", "property": "surface energy and band edges", "of": {"face": "(0 0 1)", "terminations": ["Mg, with 2 Te at 0.56 Å beneath it as cut", "2 Te, with 2 La at 0.70 Å beneath it as cut"]}, "method": {"name": "r²SCAN+rVV10 on a slab", "program": "dft"}, "notes": ["The cut breaks 9.1 La–Te (3.28 to 3.45 Å) and 2.3 Mg–Te (2.95 Å) bonds per nm², besides 6.9 Mg–Te (3.65 Å) contacts, for the two new faces together.", "The slab's two sides differ, so its energy and stress are their means, and any pair of numbers is in the order of the terminations.", "The slab is bare and stoichiometric. A learned potential (PET-OMat) chose its cut.", "The values leave out spin–orbit coupling.", "The remaining notes are on the crystal's structure and ground state.", "The gap in r²SCAN+rVV10 is typically 20 to 30% too narrow, by our tests.", "With spin–orbit coupling a gap in r²SCAN+rVV10 is usually too narrow, so it needn't be nearer the real one than the gap without."], "caution": "Some of these results are doubtful; see the notes after them.", "structure": {"cell": {"a": 9.357, "c": 10.041}, "sites": [["Mg", "4a", 0, 0, 0], ["La", "8d", 0.379, 0.25, 0.125], ["Te", "16e", 0.0692, 0.1986, 0.3058]], "relaxed_in": "r²SCAN+rVV10", "starting_structure": "a guess, made by putting other elements into a known structure and scaling its cell", "slab": {"atoms": 56, "thickness_A": 20.1, "surface_cell": {"a": 9.36, "b": 9.36, "gamma": 90.0}}}, "values": {"mean_surface_energy_J_per_m2": null, "ionisation_energy_eV": null, "electron_affinity_eV": null}, "ground_state": {"method": "r²SCAN+rVV10", "program": "dft", "energy_above_hull_meV_per_atom": 87, "magnetic_order": "none"}, "notes_on_the_results": {"notes": ["As cut, the slab has an electric field inside, from a polar cut or from charge that passes between its sides, and it wasn't relaxed. Another termination of this face needn't have one. Such a field tilts a slab's levels, and makes its energy depend on its thickness. So its figures are unreliable, and none is given as a value."], "on_the_method": {"known_error": "None applies, since it gives no value."}}, "run_times": {"this_property": ["The learned potential PET-OMat, first guess at the structure, which DFT may not use (14 atoms): 8 s on 4 vCPUs (AMD EPYC).", "The learned potential PET-OMat, screening and relaxations of candidate slabs, 4 runs (at most 128 atoms): from 1.9 min (1 face) to 12 min (12 faces) on 16 vCPUs (AMD EPYC), summing to 19 min.", "r²SCAN+rVV10 single point, 35 runs: from 11 s (28 atoms, 24 k-points) to 7.0 min (84 atoms, 28 k-points, cell with vacuum) on 16 vCPUs, summing to 67 min.", "r²SCAN+rVV10 single point, 4 runs (14 atoms): from 19 s (42 k-points) to 39 s (45 k-points) on 4 vCPUs, summing to 2.0 min.", "r²SCAN+rVV10 relaxation in a fixed cell, 9 runs (cell with vacuum): from 22 s (28 atoms, 4 k-points, 5 steps) to 8.5 min (112 atoms, 6 k-points, 10 steps) on 16 vCPUs, summing to 19 min.", "r²SCAN+rVV10 single point with band energies, 4 runs (cell with vacuum): from 92 s (42 atoms, 9 k-points, bands at 20 k-points) to 6.1 min (84 atoms, 6 k-points, bands at 17 k-points) on 16 vCPUs (AMD EPYC), summing to 18 min.", "r²SCAN+rVV10 single point with band energies, 2 runs (14 atoms, bands at 1 k-point): 6 s (16 k-points) and 20 s (32 k-points) on 4 vCPUs.", "HSE06 single point with band energies (14 atoms, 32 k-points, bands at 1 k-point): 34 s on 16 vCPUs (AMD EPYC).", "HSE06 single point, 2 runs (56 atoms, 2 k-points, cell with vacuum): 78 s to 3.9 min each on 16 vCPUs.", "Together these used 34 vCPU-hours.", "These runs were for 10 cuts of its faces together."]}}